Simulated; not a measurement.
{"series": "The slip by [1 0 0] on (0 1 1) in C11b crystals", "what_changes": "the crystal", "about": "These values are gathered from the members' own records, and the series may have further members that aren't given here. A pair of members is compared in the methods that have both. The methods disagree on it if two put it in opposite orders, each by more than any stated margin, and it's otherwise too close to tell if one is within that margin. Signs are counted likewise. A percentage is null where the mean size is within the margin. Agreement between methods doesn't show that they're right.", "quantities": [{"quantity": "the highest energy on the straight path, in mJ/m²", "methods_and_checks": ["r²SCAN relaxed a member in the DFT code, with plane waves and PAW, and any other functional is a single point on that structure, scaled to its own volume but for HSE06 and TASK. The energy of slip hasn't been checked against measurements."], "members": [{"member": "MoSi2", "r2SCAN": 2024.0, "PBEsol": 2101.0, "RPBE": 1854.0, "LDA": 2091.0}, {"member": "WSi2", "r2SCAN": 2138.0, "PBEsol": 2174.0, "RPBE": 1922.0, "LDA": 2170.0}], "agreement": {"margin": 5.0, "all methods": {"on_each_member's_sign": {"agree": 2, "disagree": 0}, "on_each_pair's_order": {"agree": 1, "disagree": 0}}, "PBEsol against r2SCAN": {"on_each_member's_sign": {"agree": 2, "disagree": 0}, "on_each_pair's_order": {"agree": 1, "disagree": 0}, "mean_difference": 56.5, "mean_absolute_difference_as_percent_of_the_mean_size": 2.7, "mean_absolute_difference_in_changes_between_members_as_percent_of_their_mean_size": 36.0}, "RPBE against r2SCAN": {"on_each_member's_sign": {"agree": 2, "disagree": 0}, "on_each_pair's_order": {"agree": 1, "disagree": 0}, "mean_difference": -193.0, "mean_absolute_difference_as_percent_of_the_mean_size": 9.3, "mean_absolute_difference_in_changes_between_members_as_percent_of_their_mean_size": 40.4}, "LDA against r2SCAN": {"on_each_member's_sign": {"agree": 2, "disagree": 0}, "on_each_pair's_order": {"agree": 1, "disagree": 0}, "mean_difference": 49.5, "mean_absolute_difference_as_percent_of_the_mean_size": 2.4, "mean_absolute_difference_in_changes_between_members_as_percent_of_their_mean_size": 30.7}}}]}